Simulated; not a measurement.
{"material": "P6/mmm YSi₂(11-20) on P-3m1 Mg₃Sb₂(10-11)", "family": "metals on semiconductors and insulators", "design": {"substrate": "Mg3Sb2", "film": "YSi2 P6/mmm", "fit": 1}, "method": "One abrupt interface between two stoichiometric slabs in vacuum, at 0 K, with the film strained to the substrate. Indices are on the axes of each space group's standard setting. Each crystal was relaxed beforehand in r²SCAN+rVV10 in VASP. The learned potential PET-MAD ranked its faces and endings, and with D3 chose the arrangement, and but for magnetic metals and some other magnets set the film's thinning and inner displacements and each slab's far face, which DFT holds as they are. r²SCAN+rVV10 in our DFT code (PAW, 480 eV, dipole correction) relaxed up to 6 Å on each side of the interface, and the same atoms of each slab alone, for up to three pairs of endings. The values are those of the pair with the highest work of separation less the cost of its two cuts, which is the potential's less what the bare slabs gain in DFT. Band edges are those of the unstrained bulk crystals in HSE06, plus any spin–orbit shift from r²SCAN in VASP, lined up by the atoms' potentials in each slab's middle, and followed to the interface along any field there.", "check_against_measurements": {"summary": "The barriers were compared with published measurements on 249 pairs, whatever face was measured and with a pair's two barriers related by its measured gap, and were 0.45 eV off for electrons and 0.53 for holes (root mean square), with the largest misses on wide gaps. Their differences between two substrates under one metal beat predicting none, though for electrons only narrowly without the gaps of over 5 eV, but those between two metals on one substrate didn't: they were 0.44 eV off against 0.38, though 70% of those measured at 0.2 eV or more had the right sign. The works were compared with those of 62 pairs, mostly from liquid drops on ceramics or glass and then raised by 28% (the median by which the solid metals' calculated surface energies exceed their liquids' measured surface tensions), and were 0.76 J/m² too high on average, most of all on nitrides, SiC and diamond, and their differences were worse than predicting none (1.04 against 0.54 J/m²). The dipole is unchecked. Where two metals' barriers were calculated to differ by 0.65 eV or more, the measured difference was typically a third of that, so a ranking of metals is the calculation's, and may not hold in real contacts. The 25 electron barriers that were calculated at 0.6 eV or less, with 1.5 eV or more for holes, were 0.5 eV too low on average. About a fifth of the library was added after this comparison: most of its magnets, ordered alloys and semimetals, every crystal of over 24 atoms, and those with Pr, Nd or a noble gas. Eleven electron barriers with those metals, seven of them Cr's, were then 0.77 eV off, or 0.43 without Cr on BN, which was 2.2 eV too low. Three more were stopped unfinished.", "properties": {"electron barrier": {"bar": "missed, with an error in a change of substrate of 0.63 eV, against a bar of 0.40 and 1.31 for predicting no change", "least_change_taken_as_resolved": "0.65 eV"}, "hole barrier": {"bar": "missed, with an error in a change of substrate of 0.80 eV, against a bar of 0.40 and 1.71 for predicting no change", "least_change_taken_as_resolved": "0.8 eV"}}, "failed": {"a barrier's change between two metals on one substrate": "an error of 0.44 eV, against a bar of 0.40 and 0.38 for predicting no change", "work of separation": "an error in a change of 1.04 J/m², against a bar of 0.45 and 0.54 for predicting no change"}}, "known_limit": "Against measurements of liquid metals on crystals with a gap, this method's works of separation did worse than predicting no change. They are those of ideal, clean faces, and can be many times the measured ones, above all on diamond, SiC and nitrides.", "warnings": ["Nothing tests how far the two crystals would react in time, or whether this interface could be grown. Other faces, endings or oxygen contents can give very different values."], "substrate": {"formula": "Mg3Sb2", "space_group": "P-3m1", "lattice_lengths_A": [4.559, 4.559, 7.203], "face": "(10-11)", "cells_in_the_ending": 1, "outer_planes_before_relaxing": "Mg, Sb at 0.7 Å, Mg at 1.0 Å, Sb at 1.4 Å", "on_the_relaxed_bare_face": "each element's outermost atom lies at a depth of 0.0 Å for Mg and 0.4 Å for Sb", "hse06_gap_eV": 0.52, "r2scan_rvv10_gap_without_spin_orbit_coupling_eV": 0.54, "spin_orbit_coupling_included": true, "bare_ionisation_energy_eV": 3.73, "bare_electron_affinity_eV": 3.21}, "film": {"formula": "YSi2", "space_group": "P6/mmm", "lattice_lengths_A": [4.067, 4.067, 3.975], "face": "(11-20)", "cells_in_the_ending": 1, "outer_planes_before_relaxing": "YSi₂, YSi₂ at 2.0 Å", "on_the_relaxed_bare_face": "each element's outermost atom lies at a depth of 0.0 Å for Si and 0.3 Å for Y", "note": "The lattice lengths are the unstrained crystal's, and the bare levels the strained film's.", "bare_work_function_eV": 3.89}, "fit": "4 cells of YSi₂(11-20) on 3 of Mg₃Sb₂(10-11), with [1-10-2] along [1-10-1], in 112.3 Å² and 177 atoms; the film is strained by +3.3% and −2.9% in the plane and +0.6% along its normal", "values": {"electron_barrier_eV": 0.37, "hole_barrier_eV": 0.14, "work_of_separation_J_per_m2": 0.76, "shortest_distance_across_A": 2.66, "interface_dipole_eV": 0.3}, "standard_errors": {}, "definitions": {"electron_barrier_eV": "The substrate's conduction edge less the Fermi level.", "hole_barrier_eV": "The Fermi level less the substrate's valence edge.", "work_of_separation_J_per_m2": "The energy to part the interface into two relaxed slabs, with the film still strained.", "shortest_distance_across_A": "The shortest distance between an atom of the substrate and one of the film.", "interface_dipole_eV": "How far joining raises the film's levels against the substrate's, from where a common vacuum level puts them."}, "search": ["the learned potential PET-MAD, with D3's dispersion, relaxed 32 placings, and has a work of separation of 0.86 J/m² for this one", "Mg₃Sb₂ ends, before relaxing and in one cell of its face, in Mg, Sb at 0.7 Å, Mg at 1.0 Å, Sb at 1.4 Å", "YSi₂ ends, before relaxing and in one cell of its face, in YSi₂, YSi₂ at 2.0 Å"], "other_endings": [], "bonding": "shortest distance across 2.66 Å (Si–Mg, the film's atom first); contacts within 1.17 times their covalent radii and 0.7 Å of both atoms' shortest: Si–Mg 3.6 per nm² at 2.66–2.77 Å, Y–Sb 3.6 per nm² at 3.23–3.51 Å, Y–Mg 0.9 per nm² at 3.35 Å", "structure": {"cell_A": [[-6.839, -8.214, 0.0], [6.839, -8.214, 0.0], [0.0, 0.0, 48.0]], "symbols": "Mg Sb Mg Sb Mg Mg Sb Mg Sb Mg Mg Sb Mg Sb Mg Mg Sb Mg Sb Mg Mg Sb Mg Sb Mg Mg Sb Mg Sb Mg Mg Sb Mg Sb Mg Mg Sb Mg Sb Mg Mg Sb Mg Sb Mg Mg Sb Mg Sb Mg Mg Sb Mg Sb Mg Mg Sb Mg Sb Mg Mg Sb Mg Sb Mg Mg Sb Mg Sb Mg Mg Sb Mg Sb Mg Mg Sb Mg Sb Mg Mg Sb Mg Sb Mg Mg Sb Mg Sb Mg Mg Sb Mg Sb Mg Mg Sb Mg Sb Mg Mg Sb Mg Sb Mg Y Si Si Y Si Si Y Si Si Y Si Si Y Si Si Y Si Si Y Si Si Y Si Si Y Si Si Y Si Si Y Si Si Y Si Si Y Si Si Y Si Si Y Si Si Y Si Si Y Si Si Y Si Si Y Si Si Y Si Si Y Si Si Y Si Si Y Si Si Y Si Si", "substrate_atoms": 105, "positions_from_the_learned_potential_A": [[-2.28, -6.68, 6.51], [-0.0, -5.14, 6.88], [-2.28, -3.09, 7.57], [-0.0, -1.1, 7.52], [-0.0, -7.84, 8.36], [0.0, -4.88, 9.71], [-2.28, -3.33, 10.44], [0.0, -1.22, 10.65], [0.0, -7.42, 11.14], [-2.28, -5.91, 11.81], [-2.28, -2.96, 13.2], [0.0, -1.45, 13.87], [0.0, -7.59, 14.24], [-2.28, -5.52, 14.61], [0.0, -4.01, 15.28], [-0.0, -1.06, 16.66], [0.0, -7.76, 17.33], [-2.28, -5.69, 17.7], [-0.0, -3.62, 18.07], [4.56, -10.32, 18.74], [-0.0, -7.38, 20.13], [-2.28, -5.86, 20.8], [0.0, -3.8, 21.16], [4.56, -9.94, 21.53], [0.0, -0.21, 22.2], [-2.28, -5.48, 23.59], [-0.0, -3.9, 24.22], [4.51, -10.07, 24.57], [-2.28, -8.08, 24.97], [-0.0, -6.5, 25.51], [0.0, -3.38, 26.99], [4.5, -10.17, 28.04], [-2.11, -8.26, 28.11], [0.01, -6.12, 28.22], [-2.21, -4.61, 28.86], [2.28, -6.68, 6.51], [-2.28, -13.35, 6.88], [2.28, -3.09, 7.57], [-2.28, -9.32, 7.52], [4.56, -7.84, 8.36], [-2.28, -13.09, 9.71], [2.28, -3.33, 10.44], [-2.28, -9.43, 10.65], [4.56, -7.42, 11.14], [2.28, -5.91, 11.81], [2.28, -2.96, 13.2], [-2.28, -9.66, 13.87], [4.56, -7.59, 14.24], [2.28, -5.52, 14.61], [-2.28, -12.22, 15.28], [-2.28, -9.28, 16.66], [4.56, -7.76, 17.33], [2.28, -5.69, 17.7], [-2.28, -11.84, 18.07], [-4.56, -10.32, 18.74], [4.56, -7.38, 20.13], [2.28, -5.86, 20.8], [-2.28, -12.01, 21.16], [-4.56, -9.94, 21.53], [-2.28, -8.43, 22.2], [2.28, -5.48, 23.59], [-2.29, -12.19, 24.23], [-4.51, -10.07, 24.57], [2.28, -8.08, 24.97], [4.52, -6.54, 25.62], [-2.34, -11.72, 27.0], [-4.5, -10.17, 28.03], [2.11, -8.26, 28.07], [4.5, -6.23, 28.4], [2.22, -4.61, 28.87], [-0.0, -14.89, 6.51], [2.28, -13.35, 6.88], [-0.0, -11.31, 7.57], [2.28, -9.32, 7.52], [-4.56, -7.84, 8.36], [2.28, -13.09, 9.71], [-0.0, -11.55, 10.44], [2.28, -9.43, 10.65], [-4.56, -7.42, 11.14], [0.0, -14.12, 11.81], [0.0, -11.17, 13.2], [2.28, -9.66, 13.87], [-4.56, -7.59, 14.24], [0.0, -13.74, 14.61], [2.28, -12.22, 15.28], [2.28, -9.28, 16.66], [-4.56, -7.76, 17.33], [0.0, -13.91, 17.7], [2.28, -11.84, 18.07], [0.0, -10.32, 18.74], [-4.56, -7.38, 20.13], [0.0, -14.08, 20.8], [2.28, -12.01, 21.16], [-0.0, -9.94, 21.53], [2.28, -8.43, 22.2], [-0.0, -13.69, 23.59], [2.29, -12.19, 24.23], [-0.0, -10.15, 24.71], [-0.0, -16.3, 25.03], [-4.53, -6.54, 25.6], [2.35, -11.71, 26.99], [0.0, -10.32, 27.68], [0.01, -0.04, 28.08], [-4.48, -6.22, 28.37], [0.01, -12.9, 28.86], [-0.06, -2.19, 41.17], [-4.68, -8.36, 41.49], [4.56, -8.35, 41.49], [-3.48, -10.41, 39.43], [5.6, -8.35, 39.39], [-5.72, -8.35, 39.39], [-0.06, -2.19, 37.33], [-4.63, -8.35, 37.35], [4.5, -8.35, 37.35], [-3.48, -10.4, 35.34], [5.63, -8.34, 35.33], [-5.74, -8.36, 35.32], [-0.06, -2.19, 33.25], [-4.66, -8.37, 33.27], [4.54, -8.39, 33.29], [-3.57, -10.39, 31.27], [5.61, -8.36, 31.19], [-5.74, -8.35, 31.16], [-0.06, -14.51, 41.17], [2.16, -12.46, 41.49], [-2.28, -12.46, 41.49], [-3.48, -6.3, 39.43], [-1.24, -12.46, 39.39], [1.12, -12.46, 39.39], [-0.06, -14.51, 37.33], [2.21, -12.46, 37.35], [-2.34, -12.46, 37.35], [-3.48, -6.31, 35.33], [-1.21, -12.45, 35.34], [1.08, -12.46, 35.33], [-0.06, -14.51, 33.25], [2.19, -12.42, 33.32], [-2.31, -12.43, 33.31], [-3.58, -6.3, 31.43], [-1.24, -12.31, 31.26], [1.11, -12.31, 31.28], [-0.06, -10.41, 41.17], [2.16, -8.36, 41.49], [-2.28, -8.35, 41.49], [3.36, -10.41, 39.43], [-1.24, -8.35, 39.39], [1.12, -8.35, 39.39], [-0.06, -10.41, 37.33], [2.21, -8.35, 37.35], [-2.34, -8.35, 37.35], [3.36, -10.4, 35.35], [-1.22, -8.34, 35.29], [1.1, -8.36, 35.3], [-0.06, -10.37, 33.31], [2.19, -8.38, 33.22], [-2.31, -8.38, 33.21], [3.45, -10.4, 31.27], [-1.25, -8.34, 31.1], [1.15, -8.35, 31.1], [-0.06, -6.3, 41.17], [2.16, -4.25, 41.49], [-2.28, -4.24, 41.49], [3.36, -6.3, 39.43], [-1.24, -4.24, 39.39], [1.12, -4.25, 39.39], [-0.06, -6.3, 37.33], [2.21, -4.24, 37.35], [-2.34, -4.25, 37.35], [3.36, -6.31, 35.33], [-1.2, -4.24, 35.33], [1.09, -4.26, 35.32], [-0.05, -6.34, 33.28], [2.22, -4.22, 33.31], [-2.33, -4.24, 33.32], [3.45, -6.32, 31.45], [-1.23, -4.34, 31.31], [1.13, -4.36, 31.29]], "relaxed_positions_A": [[-2.28, -6.68, 6.51], [-0.0, -5.14, 6.88], [-2.28, -3.09, 7.57], [-0.0, -1.1, 7.52], [-0.0, -7.84, 8.36], [0.0, -4.88, 9.71], [-2.28, -3.33, 10.44], [0.0, -1.22, 10.65], [0.0, -7.42, 11.14], [-2.28, -5.91, 11.81], [-2.28, -2.96, 13.2], [0.0, -1.45, 13.87], [0.0, -7.59, 14.24], [-2.28, -5.52, 14.61], [0.0, -4.01, 15.28], [0.0, -1.06, 16.66], [0.0, -7.76, 17.33], [-2.28, -5.69, 17.7], [0.0, -3.62, 18.07], [4.56, -10.32, 18.74], [0.0, -7.38, 20.13], [-2.28, -5.86, 20.8], [0.0, -3.8, 21.16], [4.56, -9.94, 21.53], [0.0, -0.21, 22.2], [-2.28, -5.48, 23.59], [-0.0, -3.92, 24.24], [4.5, -10.1, 24.61], [-2.27, -8.08, 24.96], [-0.0, -6.51, 25.53], [-0.0, -3.41, 27.02], [4.5, -10.19, 28.03], [-2.14, -8.27, 28.0], [-0.0, -6.18, 28.24], [-2.21, -4.63, 28.9], [2.28, -6.68, 6.51], [-2.28, -13.35, 6.88], [2.28, -3.09, 7.57], [-2.28, -9.32, 7.52], [4.56, -7.84, 8.36], [-2.28, -13.09, 9.71], [2.28, -3.33, 10.44], [-2.28, -9.43, 10.65], [4.56, -7.42, 11.14], [2.28, -5.91, 11.81], [2.28, -2.96, 13.2], [-2.28, -9.66, 13.87], [4.56, -7.59, 14.24], [2.28, -5.52, 14.61], [-2.28, -12.22, 15.28], [-2.28, -9.28, 16.66], [4.56, -7.76, 17.33], [2.28, -5.69, 17.7], [-2.28, -11.84, 18.07], [-4.56, -10.32, 18.74], [4.56, -7.38, 20.13], [2.28, -5.86, 20.8], [-2.28, -12.01, 21.16], [-4.56, -9.94, 21.53], [-2.28, -8.43, 22.2], [2.28, -5.48, 23.59], [-2.29, -12.21, 24.25], [-4.51, -10.1, 24.61], [2.27, -8.08, 24.95], [4.52, -6.56, 25.64], [-2.33, -11.74, 27.03], [-4.5, -10.2, 28.03], [2.13, -8.27, 27.97], [4.45, -6.23, 28.41], [2.19, -4.63, 28.9], [-0.0, -14.89, 6.51], [2.28, -13.35, 6.88], [-0.0, -11.31, 7.57], [2.28, -9.32, 7.52], [-4.56, -7.84, 8.36], [2.28, -13.09, 9.71], [-0.0, -11.55, 10.44], [2.28, -9.43, 10.65], [-4.56, -7.42, 11.14], [0.0, -14.12, 11.81], [0.0, -11.17, 13.2], [2.28, -9.66, 13.87], [-4.56, -7.59, 14.24], [0.0, -13.74, 14.61], [2.28, -12.22, 15.28], [2.28, -9.28, 16.66], [-4.56, -7.76, 17.33], [0.0, -13.91, 17.7], [2.28, -11.84, 18.07], [0.0, -10.32, 18.74], [-4.56, -7.38, 20.13], [0.0, -14.08, 20.8], [2.28, -12.01, 21.16], [0.0, -9.94, 21.53], [2.28, -8.43, 22.2], [0.0, -13.69, 23.59], [2.29, -12.21, 24.25], [-0.0, -10.17, 24.74], [-0.0, -16.29, 25.02], [-4.52, -6.56, 25.63], [2.33, -11.74, 27.02], [-0.0, -10.37, 27.76], [0.0, -0.07, 28.04], [-4.46, -6.23, 28.39], [-0.0, -13.01, 28.96], [-0.06, -2.18, 41.19], [-4.68, -8.34, 41.51], [4.57, -8.34, 41.51], [-3.47, -10.39, 39.45], [5.61, -8.34, 39.41], [-5.72, -8.34, 39.41], [-0.06, -2.18, 37.35], [-4.62, -8.34, 37.37], [4.51, -8.34, 37.37], [-3.47, -10.39, 35.42], [5.64, -8.34, 35.36], [-5.75, -8.34, 35.35], [-0.05, -2.17, 33.34], [-4.63, -8.36, 33.33], [4.53, -8.36, 33.34], [-3.55, -10.37, 31.38], [5.62, -8.33, 31.25], [-5.72, -8.33, 31.24], [-0.06, -14.5, 41.19], [2.16, -12.45, 41.51], [-2.27, -12.45, 41.51], [-3.47, -6.29, 39.45], [-1.23, -12.44, 39.41], [1.12, -12.45, 39.41], [-0.06, -14.5, 37.35], [2.22, -12.44, 37.37], [-2.33, -12.45, 37.37], [-3.48, -6.29, 35.41], [-1.2, -12.44, 35.37], [1.08, -12.44, 35.36], [-0.05, -14.49, 33.34], [2.21, -12.42, 33.36], [-2.31, -12.42, 33.36], [-3.58, -6.28, 31.5], [-1.24, -12.26, 31.32], [1.14, -12.25, 31.33], [-0.06, -10.39, 41.19], [2.16, -8.34, 41.51], [-2.27, -8.34, 41.51], [3.36, -10.39, 39.45], [-1.23, -8.34, 39.41], [1.12, -8.34, 39.41], [-0.06, -10.39, 37.35], [2.22, -8.34, 37.37], [-2.33, -8.34, 37.37], [3.36, -10.39, 35.42], [-1.2, -8.33, 35.33], [1.09, -8.34, 35.33], [-0.05, -10.37, 33.36], [2.2, -8.34, 33.28], [-2.31, -8.34, 33.27], [3.45, -10.37, 31.38], [-1.24, -8.3, 31.17], [1.15, -8.31, 31.18], [-0.06, -6.29, 41.19], [2.16, -4.24, 41.51], [-2.27, -4.23, 41.51], [3.36, -6.29, 39.45], [-1.23, -4.23, 39.41], [1.12, -4.23, 39.41], [-0.06, -6.29, 37.35], [2.22, -4.23, 37.37], [-2.33, -4.23, 37.37], [3.37, -6.29, 35.41], [-1.19, -4.23, 35.36], [1.08, -4.23, 35.36], [-0.05, -6.3, 33.35], [2.23, -4.23, 33.37], [-2.33, -4.24, 33.36], [3.49, -6.29, 31.51], [-1.22, -4.3, 31.35], [1.14, -4.31, 31.34]], "largest_force_eV_per_A": 0.029}, "run_times": ["structure search with the learned potential PET-MAD and D3 (177 atoms): 158 s on 16 vCPUs (AMD EPYC).", "r²SCAN+rVV10 potentials and edges of a bulk crystal in our DFT code (5 atoms): 9 s on 16 vCPUs (AMD EPYC).", "HSE06 band edges of a bulk crystal in our DFT code (5 atoms): 8 s on 16 vCPUs (AMD EPYC).", "r²SCAN+rVV10 relaxation of a slab in our DFT code, 3 runs (72 to 177 atoms): 50 to 662 s each on 16 vCPUs (Intel Xeon).", "r²SCAN+rVV10 single point of a slab in our DFT code, 3 runs (72 to 177 atoms): 57 to 769 s each on 16 vCPUs (Intel Xeon)."]}